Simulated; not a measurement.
{"formula": "NaBa3TaS6", "space_group": "R-3c", "property": "orbital make-up of the electronic states", "method": {"name": "r²SCAN+rVV10, with Löwdin's projections of the states", "program": "our DFT code", "known_error": "In our tests on 61 crystals, our DFT code and VASP agreed within 0.05 eV on a centre and 1 point on a share nine times in ten, but another choice of orbitals often changes a share by 10 to 60% of itself, and typically moves a centre by 0.1 eV, or by 0.3 for an early metal's d and 0.7 for a metal's p."}, "notes": ["Our DFT code projects the states on free atoms' orbitals, made orthogonal by Löwdin's method, and our own script averages over energy, so counts and shares are approximate.", "A shell's centre is the mean energy of the middle 80% of its filled states, over all its element's atoms, and its marks are the means around their 10% and 90% points. Its count includes its share of the bonds, so a formally empty shell has one too.", "Energies are from the valence-band top, and states are counted down to −17 eV. A shell may have gaps between its marks, so its centre is a mean and needn't be a level. Weight in a distant band can pull a mark far out, and the centre too.", "The shares of the highest filled and the lowest empty state are means over any states that are degenerate with them. Those within 0.3 eV can differ, since a flatter band nearby can outweigh that state.", "The rest of the states lies in shells that aren't named, such as most elements' outer s, or in no orbital, as between the atoms. Most metals' empty p shells aren't projected on, so their neighbours' counts and shares take in part of that weight.", "The empty d shell of Ba is projected on for the shares, and not for the counts.", "The d shell of Ba is wide enough to take in part of the neighbours' states, so its weight in the filled states can be too high.", "These states are calculated without spin–orbit coupling, which would split Ba 5p and Ta 5d.", "The remaining notes are on the crystal's structure and ground state.", "The gap in r²SCAN+rVV10 is typically 20 to 30% too narrow, by our tests.", "With spin–orbit coupling a gap in r²SCAN+rVV10 is usually too narrow, so it needn't be nearer the real one than the gap without."], "structure": {"cell": {"a": 11.891, "c": 14.07}, "sites": [["Na", "6a", 0, 0, 0.25], ["Ba", "18e", 0.3702, 0, 0.25], ["Ta", "6b", 0, 0, 0], ["S", "36f", 0.0242, 0.1789, 0.397]], "relaxed_in": "r²SCAN+rVV10", "starting_structure": "a guess, made by putting other elements into another crystal's structure, and relaxing or resizing it with learned potentials"}, "values": {"filled_shells": {"Ba 5p": {"electrons_per_atom": 6.0, "centre_eV": -11.86, "lower_mark_eV": -12.7, "upper_mark_eV": -10.8}, "Ta 5d": {"electrons_per_atom": 3.5, "centre_eV": null, "lower_mark_eV": null, "upper_mark_eV": -2.4}, "S 3p": {"electrons_per_atom": 5.1, "centre_eV": -1.7, "lower_mark_eV": -3.3, "upper_mark_eV": -0.3}}, "shares_within_0.3_eV_of_the_valence_band_top_percent": {"S 3p": 93, "Ba 5d": 4, "Ta 5d": 1, "the rest": 3}, "shares_within_0.3_eV_of_the_conduction_band_bottom_percent": {"Ta 5d": 58, "Ba 5d": 18, "S 3p": 17, "the rest": 7}, "shares_of_the_highest_filled_state_percent": {"S 3p": 95, "Ba 5d": 2, "the rest": 2}, "shares_of_the_lowest_empty_state_percent": {"Ta 5d": 57, "Ba 5d": 21, "S 3p": 15, "the rest": 7}}, "ground_state": {"method": "r²SCAN+rVV10", "program": "our DFT code", "energy_above_hull_meV_per_atom": 0, "magnetic_order": "none"}, "notes_on_the_results": {"notes": ["Part of Ta 5d lies far down, among the s bands, which pull its lower mark down to −10.1 eV, and can pull its centre too, which comes out at −3.48 eV, so neither is given as a value.", "The highest energy at which Ba 5p holds most of the states is −11.52 eV, with no empty range between that and the next filled states."]}, "run_times": {"this_property": ["Our DFT code, r²SCAN+rVV10 single point with density of states, 2 runs (22 atoms, 3×3×3 k-mesh, 7×7×7 k-mesh for the density of states): 54 s to 1.9 min each on 16 vCPUs (Intel Xeon).", "Of these, the runs added for the analysis of the shells (methods run: r²SCAN+rVV10) used 14 vCPU-minutes.", "Of these, the runs added for the analysis of the band edges (methods run: r²SCAN+rVV10) used 31 vCPU-minutes.", "A calculation may also rest on runs that weren't added for it."]}}